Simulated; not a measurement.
{"material": "Pbca HfO₂(001) on Pmc2₁ ScAlN₂(010) [wurtzite (10-10)]", "family": "junctions of semiconductors and insulators", "design": {"substrate": "ScAlN2", "film": "HfO2 Pbca", "fit": 1}, "method": "One abrupt interface between two stoichiometric slabs in vacuum, at 0 K, with the film strained to the substrate. Indices are on the axes of each space group's standard setting. Each crystal was relaxed beforehand in r²SCAN+rVV10 in VASP. The learned potential PET-MAD ranked its faces and endings, and with D3 chose the arrangement, and but for magnetic metals and some other magnets set the film's thinning and inner displacements and each slab's far face, which DFT holds as they are. r²SCAN+rVV10 in our DFT code (PAW, 480 eV, dipole correction) relaxed up to 6 Å on each side of the interface, and the same atoms of each slab alone, for up to three pairs of endings. The values are those of the pair with the highest work of separation less the cost of its two cuts, which is the potential's less what the bare slabs gain in DFT. Band edges are those of the unstrained bulk crystals in HSE06, plus any spin–orbit shift from r²SCAN in VASP, lined up by the atoms' potentials in each slab's middle, and followed to the interface along any field there.", "check_against_measurements": {"summary": "The valence offsets were compared with published measurements on 103 pairs, whatever face was measured, and the conduction offsets on 40, many of them derived from measured gaps. They were 0.91 and 0.93 eV off (root mean square). Half of the valence offsets were within 0.38 eV, but 19 missed by over 1 eV, and the worst by 3.9 eV. Sorted afterwards, those with a face that is said to be made neutral by a partly filled plane, or with a warning of a field, did no better than predicting no change, and those with a gap of over 6 eV were about 1.2 eV off. The work and the dipole are unchecked. About a fifth of the library was added after this comparison: most of its magnets, ordered alloys and semimetals, every crystal of over 24 atoms, and those with Pr, Nd or a noble gas.", "properties": {"valence offset": {"bar": "missed, with a mean error in a change of 0.92 eV, against a bar of 0.35 and 1.76 for predicting no change", "least_change_taken_as_resolved": "0.95 eV"}, "conduction offset": {"bar": "missed, with a mean error in a change of 0.70 eV, against a bar of 0.35 and 1.42 for predicting no change", "least_change_taken_as_resolved": "0.95 eV"}}}, "warnings": ["Under this face, ScAlN₂'s ordered cell has planes with unlike shares of Sc and Al, where a random alloy's are alike. So its bare levels and the values belong to this ordering and ending, and needn't be the alloy's.", "ScAlN₂ is a small ordered cell, which stands for a crystal whose mixed atoms are usually disordered. Its gap and band edges may differ from a random one's by a few tenths of an eV.", "Nothing tests how far the two crystals would react in time, or whether this interface could be grown. Other faces, endings or oxygen contents can give very different values."], "caution": "Some of these results are doubtful; see the notes after them.", "substrate": {"formula": "ScAlN2", "space_group": "Pmc2_1", "lattice_lengths_A": [3.322, 5.916, 4.934], "face": "(010)", "cells_in_the_ending": 1, "outer_planes_before_relaxing": "ScN, AlN at 1.0 Å, AlN at 2.8 Å", "on_the_relaxed_bare_face": "each element's outermost atom lies at a depth of 0.0 Å for Sc, 0.0 Å for N and 0.9 Å for Al", "hse06_gap_eV": 4.21, "r2scan_rvv10_gap_without_spin_orbit_coupling_eV": 3.37, "spin_orbit_coupling_included": false, "bare_ionisation_energy_eV": 4.51, "bare_electron_affinity_eV": 0.3}, "film": {"formula": "HfO2", "space_group": "Pbca", "lattice_lengths_A": [5.037, 9.968, 5.214], "face": "(001)", "cells_in_the_ending": 1, "outer_planes_before_relaxing": "O₂, O₂ at 0.6 Å, Hf₂ at 1.1 Å, Hf₂ at 1.4 Å (the cut goes through a plane of O₄, and leaves it partly filled, with O₂)", "on_the_relaxed_bare_face": "each element's outermost atom lies at a depth of 0.0 Å for O and 1.0 Å for Hf", "note": "The lattice lengths are the unstrained crystal's, and the bare levels the strained film's.", "hse06_gap_eV": 6.01, "r2scan_rvv10_gap_without_spin_orbit_coupling_eV": 4.88, "spin_orbit_coupling_included": true, "bare_ionisation_energy_eV": 9.19, "bare_electron_affinity_eV": 3.18}, "fit": "1 cell of HfO₂(001) on 3 of ScAlN₂(010), with [100] along [001], in 49.2 Å² and 180 atoms; the film is strained by +0.0% and −2.1% in the plane and +0.8% along its normal", "values": {"valence_offset_eV": -2.63, "conduction_offset_eV": -0.83, "work_of_separation_J_per_m2": 2.24, "shortest_distance_across_A": 2.02, "interface_dipole_eV": 2.05, "alignment": "staggered (type II), with the lower conduction edge in HfO₂ and the higher valence edge in ScAlN₂"}, "standard_errors": {}, "definitions": {"valence_offset_eV": "The film's valence edge less the substrate's.", "conduction_offset_eV": "The film's conduction edge less the substrate's.", "work_of_separation_J_per_m2": "The energy to part the interface into two relaxed slabs, with the film still strained.", "shortest_distance_across_A": "The shortest distance between an atom of the substrate and one of the film.", "interface_dipole_eV": "How far joining raises the film's levels against the substrate's, from where a common vacuum level puts them."}, "search": ["the learned potential PET-MAD, with D3's dispersion, relaxed 32 placings, and has a work of separation of 2.25 J/m² for this one", "ScAlN₂ ends, before relaxing and in one cell of its face, in ScN, AlN at 1.0 Å, AlN at 2.8 Å", "HfO₂ ends, before relaxing and in one cell of its face, in O₂, O₂ at 0.6 Å, Hf₂ at 1.1 Å, Hf₂ at 1.4 Å (the cut goes through a plane of O₄, and leaves it partly filled, with O₂)", "ScAlN₂'s indices are on its ordered cell's axes, and its (010) is the (10-10) face of its parent wurtzite"], "other_endings": [], "bonding": "shortest distance across 2.02 Å (O–Sc, the film's atom first); contacts within 1.17 times their covalent radii and 0.7 Å of both atoms' shortest: O–Sc 12.2 per nm² at 2.02–2.70 Å, Hf–N 4.1 per nm² at 2.17–2.29 Å", "structure": {"cell_A": [[0.0, 4.934, 0.0], [-9.965, 0.0, 0.0], [0.0, 0.0, 56.0]], "symbols": "Sc N Al N N Al N Sc Sc N Al N N Al N Sc Sc N Al N N Al N Sc Sc N Al N N Al N Sc Sc N Al N N Al N Sc Sc N Al N N Al N Sc Sc N Al N N Al N Sc Sc N Al N N Al N Sc Sc N Al N N Al N Sc Sc N Al N N Al N Sc Sc N Al N N Al N Sc Sc N Al N N Al N Sc O O O O Hf Hf Hf Hf O O O O O O O O Hf Hf Hf Hf O O O O O O O O Hf Hf Hf Hf O O O O O O O O Hf Hf Hf Hf O O O O O O O O Hf Hf Hf Hf O O O O O O O O Hf Hf Hf Hf O O O O O O O O Hf Hf Hf Hf O O O O", "substrate_atoms": 96, "positions_from_the_learned_potential_A": [[-6.65, 4.9, 7.51], [-6.65, 2.86, 7.54], [-4.99, 2.43, 8.37], [-4.99, 0.51, 8.52], [-4.99, 2.97, 10.19], [-4.99, 4.84, 10.31], [-6.65, 0.31, 11.21], [-6.65, 2.47, 11.26], [-6.64, 0.0, 13.33], [-6.64, 2.77, 13.38], [-4.98, 2.38, 14.31], [-4.98, 0.5, 14.42], [-4.98, 2.96, 16.08], [-4.98, 4.84, 16.2], [-6.64, 0.31, 17.12], [-6.64, 2.47, 17.17], [-6.64, 0.0, 19.25], [-6.64, 2.77, 19.29], [-4.98, 2.38, 20.22], [-4.98, 0.5, 20.34], [-4.98, 2.96, 21.99], [-4.98, 4.84, 22.11], [-6.64, 0.31, 23.04], [-6.64, 2.47, 23.09], [-6.63, 4.93, 25.14], [-6.63, 2.76, 25.17], [-4.95, 2.37, 26.08], [-4.94, 0.49, 26.19], [-4.95, 2.96, 27.81], [-5.0, 4.82, 27.97], [-6.63, 0.22, 28.77], [-6.63, 2.25, 28.89], [-3.33, 4.9, 7.51], [-3.33, 2.86, 7.54], [-1.67, 2.43, 8.37], [-1.67, 0.51, 8.52], [-1.67, 2.97, 10.19], [-1.67, 4.84, 10.31], [-3.33, 0.31, 11.21], [-3.33, 2.47, 11.26], [-3.32, 0.0, 13.33], [-3.32, 2.77, 13.38], [-1.66, 2.38, 14.31], [-1.66, 0.5, 14.42], [-1.66, 2.96, 16.08], [-1.66, 4.84, 16.2], [-3.32, 0.31, 17.12], [-3.32, 2.47, 17.17], [-3.32, 0.0, 19.25], [-3.32, 2.77, 19.29], [-1.66, 2.38, 20.22], [-1.66, 0.5, 20.34], [-1.66, 2.96, 21.99], [-1.66, 4.84, 22.11], [-3.32, 0.31, 23.04], [-3.32, 2.47, 23.09], [-3.26, 0.01, 25.17], [-3.28, 2.77, 25.19], [-1.67, 2.4, 26.2], [-1.65, 0.52, 26.37], [-1.68, 3.02, 27.98], [-1.65, 4.9, 28.18], [-3.4, 0.37, 29.1], [-3.43, 2.56, 29.04], [-0.01, 4.9, 7.51], [-0.01, 2.86, 7.54], [-8.31, 2.43, 8.37], [-8.31, 0.51, 8.52], [-8.31, 2.97, 10.19], [-8.31, 4.84, 10.31], [-0.0, 0.31, 11.21], [-0.0, 2.47, 11.26], [0.0, 0.0, 13.33], [0.0, 2.77, 13.38], [-8.3, 2.38, 14.31], [-8.3, 0.5, 14.42], [-8.3, 2.96, 16.08], [-8.3, 4.84, 16.2], [0.0, 0.31, 17.12], [0.0, 2.47, 17.17], [0.0, 0.0, 19.25], [0.0, 2.77, 19.29], [-8.3, 2.38, 20.22], [-8.3, 0.5, 20.34], [-8.3, 2.96, 21.99], [-8.3, 4.84, 22.11], [0.0, 0.31, 23.04], [0.0, 2.47, 23.09], [-0.04, 0.01, 25.17], [-0.03, 2.77, 25.2], [-8.31, 2.38, 26.07], [-8.32, 0.5, 26.18], [-8.28, 2.97, 27.8], [-8.26, 4.83, 27.96], [-9.84, 0.43, 29.07], [-9.87, 2.52, 28.92], [-5.26, 1.58, 48.49], [-0.28, 3.84, 48.49], [-2.42, 1.12, 48.21], [-7.4, 4.3, 48.2], [-6.45, 2.73, 47.46], [-1.47, 2.69, 47.46], [-4.04, 0.52, 47.27], [-9.02, 4.9, 47.27], [-8.18, 1.9, 46.88], [-3.19, 3.52, 46.88], [-5.47, 1.55, 45.97], [-0.49, 3.87, 45.97], [-5.44, 4.03, 46.13], [-0.46, 1.38, 46.13], [-8.07, 4.41, 45.49], [-3.09, 1.01, 45.49], [-4.12, 2.79, 44.98], [-9.1, 2.63, 44.98], [-6.4, 0.28, 44.59], [-1.41, 0.2, 44.59], [-2.37, 3.33, 44.1], [-7.35, 2.09, 44.1], [-5.04, 3.98, 43.54], [-0.06, 1.43, 43.54], [-4.99, 1.52, 43.37], [-0.0, 3.89, 43.37], [-2.35, 0.81, 42.78], [-7.33, 4.61, 42.78], [-6.4, 2.74, 42.32], [-1.42, 2.67, 42.32], [-4.1, 0.21, 41.95], [-9.09, 0.27, 41.95], [-8.15, 2.13, 41.49], [-3.18, 3.27, 41.49], [-5.49, 1.46, 40.89], [-0.5, 3.94, 40.88], [-5.49, 3.92, 40.76], [-0.5, 1.48, 40.76], [-8.16, 4.6, 40.16], [-3.18, 0.8, 40.15], [-4.11, 2.68, 39.69], [-9.09, 2.73, 39.69], [-6.4, 0.27, 39.33], [-1.42, 0.21, 39.33], [-2.35, 3.28, 38.86], [-7.33, 2.14, 38.87], [-5.02, 3.95, 38.26], [-0.04, 1.46, 38.26], [-5.02, 1.49, 38.13], [-0.04, 3.93, 38.13], [-2.35, 0.81, 37.53], [-7.33, 4.61, 37.53], [-6.4, 2.74, 37.07], [-1.42, 2.67, 37.07], [-4.1, 0.21, 36.7], [-9.09, 0.27, 36.7], [-8.15, 2.13, 36.24], [-3.18, 3.27, 36.24], [-5.51, 1.43, 35.62], [-0.51, 3.98, 35.64], [-5.47, 3.9, 35.45], [-0.48, 1.51, 35.46], [-8.12, 4.56, 34.9], [-3.16, 0.84, 34.89], [-4.14, 2.65, 34.42], [-9.08, 2.76, 34.43], [-6.36, 0.21, 34.03], [-1.38, 0.25, 34.09], [-2.38, 3.35, 33.69], [-7.37, 2.03, 33.61], [-5.02, 3.93, 32.85], [-0.0, 1.46, 32.84], [-5.01, 1.42, 32.94], [-0.04, 3.99, 33.02], [-2.31, 0.84, 32.13], [-7.37, 4.5, 32.12], [-6.44, 2.63, 31.91], [-1.47, 2.77, 31.99], [-3.99, 0.28, 31.22], [-9.08, 0.24, 31.25], [-7.93, 1.94, 30.73], [-3.06, 3.36, 30.96], [-5.18, 1.97, 30.49], [-0.15, 3.42, 30.7]], "relaxed_positions_A": [[-6.65, 4.9, 7.51], [-6.65, 2.86, 7.54], [-4.99, 2.43, 8.37], [-4.99, 0.51, 8.52], [-4.99, 2.97, 10.19], [-4.99, 4.84, 10.31], [-6.65, 0.31, 11.21], [-6.65, 2.47, 11.26], [-6.64, 0.0, 13.33], [-6.64, 2.77, 13.38], [-4.98, 2.38, 14.31], [-4.98, 0.5, 14.42], [-4.98, 2.96, 16.08], [-4.98, 4.84, 16.2], [-6.64, 0.31, 17.12], [-6.64, 2.47, 17.17], [-6.64, 0.0, 19.25], [-6.64, 2.77, 19.29], [-4.98, 2.38, 20.22], [-4.98, 0.5, 20.34], [-4.98, 2.96, 21.99], [-4.98, 4.84, 22.11], [-6.64, 0.31, 23.04], [-6.64, 2.47, 23.09], [-6.63, 4.93, 25.14], [-6.62, 2.77, 25.17], [-4.94, 2.37, 26.07], [-4.94, 0.49, 26.2], [-4.95, 2.95, 27.82], [-5.0, 4.81, 27.96], [-6.62, 0.21, 28.79], [-6.63, 2.25, 28.89], [-3.33, 4.9, 7.51], [-3.33, 2.86, 7.54], [-1.67, 2.43, 8.37], [-1.67, 0.51, 8.52], [-1.67, 2.97, 10.19], [-1.67, 4.84, 10.31], [-3.33, 0.31, 11.21], [-3.33, 2.47, 11.26], [-3.32, 0.0, 13.33], [-3.32, 2.77, 13.38], [-1.66, 2.38, 14.31], [-1.66, 0.5, 14.42], [-1.66, 2.96, 16.08], [-1.66, 4.84, 16.2], [-3.32, 0.31, 17.12], [-3.32, 2.47, 17.17], [-3.32, 0.0, 19.25], [-3.32, 2.77, 19.29], [-1.66, 2.38, 20.22], [-1.66, 0.5, 20.34], [-1.66, 2.96, 21.99], [-1.66, 4.84, 22.11], [-3.32, 0.31, 23.04], [-3.32, 2.47, 23.09], [-3.26, 0.01, 25.17], [-3.27, 2.78, 25.2], [-1.66, 2.4, 26.2], [-1.65, 0.51, 26.38], [-1.68, 3.0, 28.0], [-1.64, 4.88, 28.18], [-3.39, 0.37, 29.12], [-3.43, 2.56, 29.05], [-0.01, 4.9, 7.51], [-0.01, 2.86, 7.54], [-8.31, 2.43, 8.37], [-8.31, 0.51, 8.52], [-8.31, 2.97, 10.19], [-8.31, 4.84, 10.31], [-0.0, 0.31, 11.21], [-0.0, 2.47, 11.26], [0.0, 0.0, 13.33], [0.0, 2.77, 13.38], [-8.3, 2.38, 14.31], [-8.3, 0.5, 14.42], [-8.3, 2.96, 16.08], [-8.3, 4.84, 16.2], [0.0, 0.31, 17.12], [0.0, 2.47, 17.17], [0.0, 0.0, 19.25], [0.0, 2.77, 19.29], [-8.3, 2.38, 20.22], [-8.3, 0.5, 20.34], [-8.3, 2.96, 21.99], [-8.3, 4.84, 22.11], [0.0, 0.31, 23.04], [0.0, 2.47, 23.09], [-0.03, 0.01, 25.17], [-0.03, 2.78, 25.21], [-8.3, 2.37, 26.06], [-8.31, 0.49, 26.19], [-8.28, 2.96, 27.81], [-8.25, 4.82, 27.96], [-9.83, 0.42, 29.09], [-9.87, 2.51, 28.93], [-5.27, 1.57, 48.48], [-0.29, 3.84, 48.48], [-2.43, 1.11, 48.2], [-7.41, 4.29, 48.2], [-6.46, 2.72, 47.45], [-1.48, 2.68, 47.45], [-4.05, 0.51, 47.27], [-9.03, 4.9, 47.27], [-8.18, 1.89, 46.88], [-3.2, 3.51, 46.87], [-5.48, 1.55, 45.96], [-0.49, 3.86, 45.96], [-5.45, 4.03, 46.13], [-0.47, 1.38, 46.13], [-8.08, 4.4, 45.48], [-3.09, 1.0, 45.48], [-4.12, 2.79, 44.98], [-9.11, 2.62, 44.97], [-6.4, 0.28, 44.59], [-1.42, 0.2, 44.59], [-2.38, 3.33, 44.1], [-7.36, 2.08, 44.1], [-5.05, 3.98, 43.54], [-0.06, 1.42, 43.54], [-5.0, 1.52, 43.37], [-0.01, 3.88, 43.37], [-2.36, 0.8, 42.78], [-7.34, 4.61, 42.78], [-6.41, 2.73, 42.32], [-1.43, 2.67, 42.32], [-4.11, 0.21, 41.95], [-9.1, 0.26, 41.95], [-8.16, 2.13, 41.49], [-3.19, 3.26, 41.49], [-5.5, 1.45, 40.88], [-0.51, 3.94, 40.88], [-5.5, 3.92, 40.76], [-0.51, 1.47, 40.76], [-8.16, 4.6, 40.15], [-3.19, 0.79, 40.15], [-4.11, 2.67, 39.69], [-9.1, 2.73, 39.69], [-6.41, 0.27, 39.32], [-1.43, 0.2, 39.32], [-2.36, 3.27, 38.86], [-7.34, 2.14, 38.86], [-5.03, 3.95, 38.26], [-0.05, 1.46, 38.25], [-5.03, 1.48, 38.13], [-0.05, 3.93, 38.13], [-2.36, 0.8, 37.52], [-7.34, 4.61, 37.52], [-6.41, 2.73, 37.06], [-1.43, 2.67, 37.06], [-4.11, 0.21, 36.7], [-9.1, 0.26, 36.7], [-8.16, 2.13, 36.23], [-3.19, 3.26, 36.24], [-5.52, 1.42, 35.63], [-0.53, 3.98, 35.65], [-5.49, 3.9, 35.47], [-0.5, 1.51, 35.47], [-8.14, 4.57, 34.9], [-3.18, 0.81, 34.89], [-4.15, 2.65, 34.41], [-9.09, 2.75, 34.41], [-6.38, 0.2, 34.03], [-1.4, 0.25, 34.09], [-2.38, 3.33, 33.71], [-7.37, 2.03, 33.63], [-5.03, 3.92, 32.89], [-0.01, 1.46, 32.86], [-5.02, 1.41, 32.93], [-0.06, 3.99, 33.03], [-2.32, 0.83, 32.13], [-7.38, 4.5, 32.13], [-6.45, 2.63, 31.91], [-1.48, 2.77, 31.99], [-3.99, 0.28, 31.2], [-9.09, 0.24, 31.25], [-7.96, 1.94, 30.75], [-3.09, 3.36, 30.99], [-5.19, 1.99, 30.49], [-0.17, 3.41, 30.71]], "largest_force_eV_per_A": 0.01}, "notes_on_the_results": {"warnings": ["HfO₂'s bare levels, and so the dipole, are those of its partly filled plane, and may be far from a real surface's. So may the line-up, where the crystals hardly bond."]}, "run_times": ["structure search with the learned potential PET-MAD and D3 (180 atoms): 321 s on 16 vCPUs (AMD EPYC).", "r²SCAN+rVV10 potentials and edges of a bulk crystal in our DFT code, 2 runs (8 to 24 atoms): 4 to 12 s each on 16 vCPUs (AMD EPYC, Intel Xeon).", "HSE06 band edges of a bulk crystal in our DFT code (8 atoms): 5 s on 16 vCPUs (AMD EPYC).", "HSE06 band edges of a bulk crystal in our DFT code (24 atoms): 25 s on 60 vCPUs (AMD EPYC).", "r²SCAN+rVV10 relaxation of a slab in our DFT code, 3 runs (84 to 180 atoms): 72 to 715 s each on 16 vCPUs (AMD EPYC, Intel Xeon).", "r²SCAN+rVV10 single point of a slab in our DFT code, 3 runs (84 to 180 atoms): 36 to 129 s each on 16 vCPUs (AMD EPYC, Intel Xeon)."]}